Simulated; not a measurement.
{"formula": "CaMgIrSn", "space_group": "Cmc2_1", "property": "Bader charges", "method": {"name": "r²SCAN, with Bader's analysis of the density", "program": "our DFT code", "known_error": "In our tests on over 100 crystals, our DFT code's and VASP's mean charges of an element differed by 0.01 e in the median, and by about 0.3 e at most, in perchlorates, where our DFT code's match a calculation with all the electrons."}, "notes": ["A Bader charge is not an oxidation state: in a salt it's usually smaller, and in an alloy it also counts how the atoms share the space.", "Our own script averages the atoms' charges, and gives any maximum of the density on a bond between two like atoms of a non-metal or metalloid to those atoms.", "Electrons between the atoms, as in an electride, count as an atom's unless the density has a maximum there.", "The values leave out spin–orbit coupling."], "values": {"mean_charges_e": {"Ca": 1.37, "Mg": 1.48, "Ir": -2.32, "Sn": -0.52}, "mean_basin_volumes_Å3": {"Ca": 14.4, "Mg": 7.4, "Ir": 34.5, "Sn": 31.1}}, "structure": {"cell": {"a": 4.376, "b": 10.303, "c": 7.753}, "sites": [["Ca", "4a", 0, 0.0628, 0], ["Mg", "4a", 0, 0.3432, 0.187], ["Ir", "4a", 0, 0.2175, 0.4923], ["Sn", "4a", 0, 0.3475, 0.7974]], "relaxed_in": "r²SCAN", "starting_structure": "a guess, made by putting other elements into another crystal's structure, and relaxing or resizing it with learned potentials"}, "ground_state": {"method": "r²SCAN", "program": "our DFT code", "energy_above_hull_meV_per_atom": 0, "magnetic_order": "none"}, "run_times": {"this_property": ["Our DFT code, r²SCAN single point with Bader charges (8 atoms, 540 k-points): 39 s on 4 vCPUs (AMD EPYC)."]}}